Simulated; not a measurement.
{"series": "Adsorption of W(CO)6 on monoclinic HfO₂(-111)", "what_changes": "how the surface is ended", "about": "These values are gathered from the members' own records, and the series may have further members that aren't given here. A pair of members is compared in the methods that have both. The methods disagree on it if two put it in opposite orders, each by more than any stated margin, and it's otherwise too close to tell if one is within that margin. Signs are counted likewise. A percentage is null where the mean size is within the margin. Agreement between methods doesn't show that they're right.", "quantities": [{"quantity": "adsorption energy, in eV", "methods_and_checks": ["Plane-wave PAW DFT, with one adsorbate in a periodic slab's cell. A learned potential proposed the poses, r²SCAN+rVV10 relaxed the best, and the other functionals took its lowest structure, which they relaxed again on metals and left as it was elsewhere, so another form may be lower in them. Each value is for the lowest structure found in which the adsorbate stays whole, counted from the clean slab and the free adsorbate, and is negative for binding. A member that reacted in every start, or in effect in its lowest structure, is missing. Reactions weren't searched for and no barrier was calculated, so a member with no remark on a lower product may be only metastable too. Members can also differ in their cell, as each one's coverage shows, and unlike surfaces in their slab's thickness and in how fully they're ended."], "members": [{"member": "bare monoclinic HfO₂(-111)", "note": "0.8 per nm²; O bonded to the surface's Hf at 2.17 Å; its class is unchecked against measurements", "r²SCAN+rVV10": -1.52, "rev-vdW-DF2": -1.02, "RPBE-D3": -0.53, "HSE06-D3": -1.61, "ωB97M-V": -1.4}, {"member": "chlorinated monoclinic HfO₂(-111), with 2.3 terminal Cl and 6.9 bridging Cl per nm²", "note": "0.8 per nm²; no bond to the surface; its class is unchecked against measurements", "r²SCAN+rVV10": -0.49, "rev-vdW-DF2": -0.39, "RPBE-D3": -0.46, "HSE06-D3": -0.63, "ωB97M-V": -0.55}, {"member": "fluorinated monoclinic HfO₂(-111), with 18.3 F per nm²", "note": "0.8 per nm²; O bonded to the surface's Hf at 2.43 Å, with 1 Hf–F bond of the slab opened; counted from a metastable form of the clean slab; its class is unchecked against measurements", "r²SCAN+rVV10": -0.72, "rev-vdW-DF2": -0.45, "RPBE-D3": -0.34, "HSE06-D3": -0.83, "ωB97M-V": -0.74}, {"member": "hydroxylated monoclinic HfO₂(-111), with 2.3 terminal OH and 2.3 bridging OH per nm²", "note": "0.8 per nm²; O bonded to the surface's Hf at 2.22 Å, hydrogen-bonded, with 1 O–H bond of the slab opened; its class is unchecked against measurements", "r²SCAN+rVV10": -1.26, "rev-vdW-DF2": -0.8, "RPBE-D3": -0.42, "HSE06-D3": -1.3, "ωB97M-V": -1.08}, {"member": "hydroxylated monoclinic HfO₂(-111), with 2.3 terminal OH, 2.3 bridging OH and 2.3 H₂O per nm²", "note": "0.8 per nm²; O bonded to the surface's Hf at 2.57 Å, hydrogen-bonded; its class is unchecked against measurements", "r²SCAN+rVV10": -0.68, "rev-vdW-DF2": -0.49, "RPBE-D3": -0.5, "HSE06-D3": -0.79, "ωB97M-V": -0.7}], "agreement": {"margin": 0.05, "all methods": {"on_each_member's_sign": {"agree": 5, "disagree": 0}, "on_each_pair's_order": {"agree": 4, "disagree": 2, "too_close_to_tell": 4}}, "rev-vdW-DF2 against r²SCAN+rVV10": {"on_each_member's_sign": {"agree": 5, "disagree": 0}, "on_each_pair's_order": {"agree": 9, "disagree": 0, "too_close_to_tell": 1}, "mean_difference": 0.304, "mean_absolute_difference_as_percent_of_the_mean_size": 32.5, "mean_absolute_difference_in_changes_between_members_as_percent_of_their_mean_size": 40.5}, "RPBE-D3 against r²SCAN+rVV10": {"on_each_member's_sign": {"agree": 5, "disagree": 0}, "on_each_pair's_order": {"agree": 4, "disagree": 2, "too_close_to_tell": 4}, "mean_difference": 0.484, "mean_absolute_difference_as_percent_of_the_mean_size": 51.8, "mean_absolute_difference_in_changes_between_members_as_percent_of_their_mean_size": 97.7}, "HSE06-D3 against r²SCAN+rVV10": {"on_each_member's_sign": {"agree": 5, "disagree": 0}, "on_each_pair's_order": {"agree": 9, "disagree": 0, "too_close_to_tell": 1}, "mean_difference": -0.098, "mean_absolute_difference_as_percent_of_the_mean_size": 10.5, "mean_absolute_difference_in_changes_between_members_as_percent_of_their_mean_size": 8.3}, "ωB97M-V against r²SCAN+rVV10": {"on_each_member's_sign": {"agree": 5, "disagree": 0}, "on_each_pair's_order": {"agree": 9, "disagree": 0, "too_close_to_tell": 1}, "mean_difference": 0.04, "mean_absolute_difference_as_percent_of_the_mean_size": 8.6, "mean_absolute_difference_in_changes_between_members_as_percent_of_their_mean_size": 23.5}}}]}